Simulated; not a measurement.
{"subject": "Diffusion of Mg in place of Ti, with one Ti vacancy, along the (011) twin boundary of TiSi2 (C54)", "series": ["Vacancies, alone or with a guest, diffusing along the (011) twin boundary of TiSi2 (C54), in which the moving element changes", "Diffusion of Mg in place of Ti, with one Ti vacancy, along grain boundaries of TiSi2 (C54), in which the boundary changes"], "method": "Plane-wave PAW r²SCAN, at a cutoff of 360 eV, with no spin–orbit coupling, zero-point energy, tunnelling or entropy. The periodic cell has 192 sites and one defect, 11.2 Å from its images. Its size is fixed, as are the atoms at its second boundary, 12.0 Å away. The perfect crystal's cell has 96 sites, and meshes that are about as dense. A learned potential proposed the defect's forms and the hops between them, some of several atoms at once, within about 4.5 Å of the boundary. An optimiser of ours then relaxed on r²SCAN's forces the forms that might be lowest, and the forms and saddles of the lowest routes, aiming at 0.03 eV/Å, on 4 k-points and with a Gaussian smearing of 0.25 eV. Those runs had no spin. It passed by those of the host's hops that the potential, corrected by the case's DFT results, put about 0.3 eV or more under their route's top. For some lesser hop it found only a path that stays under the route's top, and no saddle. Hops in which atoms pass from site to site in a ring round the cell, or that take an antisite about half its width from the rest of the defect, were left out. Each relaxed hop was traced from end to end, in steps that move no atom by more than about 1 Å, so a short one may have no points but its ends and its top. No frequencies were calculated. Each energy is a single point on 22 k-points, with a search for lower electronic states, extrapolated from a smearing of 0.15 eV. There the program solves a few k-points and interpolates to the rest, and the search's trials take a coarser mesh. The other methods are such single points on r²SCAN's deciding structures, on 22 k-points, scaled to their own volume of TiSi2: PBEsol (330 eV, lengths × 0.996) and RPBE (330 eV, lengths × 1.0114). Lengths, charges and moments are r²SCAN's. A route is a chain of hops that carries Mg on without end, at least partly along the named direction, and its migration barrier is its highest point over that defect's lowest form. A guest and its vacancy or extra atom travel together, within about half the cell's width, so routes on which they part are left out. Of the host's atoms only Ti was sent from site to site, so forms and routes with antisites weren't sought, though any that turned up count. They could raise or lower the barrier. Each migration barrier counts from the lowest state in its own cell, so where the boundary binds the mover it can have a higher one than the crystal and still carry more.", "known_errors": "In random cases without a gap, a second search, twice as hard and on another potential, changed the easiest direction's value by 0.03 eV on average (2% of the mean value), and by over 0.1 eV in 4 of 32, and the other direction's by 0.02 eV on average (1% of the mean value), and by over 0.1 eV in 3 of 32. In tests, mostly of metals' grain boundaries, a new search in a cell of about twice the area changed the easiest direction's value by 0.15 eV on average (8% of the mean value), and by over 0.1 eV in 7 of 12, and the other direction's by 0.13 eV on average (6% of the mean value), and by over 0.1 eV in 3 of 11. One ordered boundary or interface at 0 K isn't a real one, which is more disordered and has many routes. ", "lab_check": "Too few measurements could be compared to pass or fail our migration barriers in conducting compounds. The mean error of r²SCAN was 1.56 eV for 3 loosely measured activation energies of guests in films of TiN (205% of their size, with all of ours too high). Such measurements disagree widely, and a film may have open gaps between its grains.", "clean_boundary": {"method": "r²SCAN", "crystal": "C54", "disorientation_deg": 88.03, "energy_J_m2": 0.273, "excess_volume_A": 0.12, "work_of_separation_J_m2": 3.71, "roomiest_hole_radius_A": 2.19, "roomiest_hole_radius_in_the_bulk_A": 1.74, "repeat_in_coincidence_cells": 1, "found_by": "A search of 1,394 trials on interatomic potentials, ranked by the learned PET-MAD, varied the grains' slide, the boundary's number of atoms and its repeat, at the crystal's composition. r²SCAN relaxed the lowest candidates, and this is the lowest of those that ended soundly, or the simplest that ties with it."}, "in_the_perfect_crystal": [{"defect": "Mg in place of Ti, with one Ti vacancy", "searched": {"PET-MAD": {"starts": 30, "forms": 16, "paths": 119}, "r²SCAN": {"forms": 10, "paths": 3, "further_tops_looked_at": 17}}, "forms": [{"form": "A", "Mg": {"neighbours_A": {"Si": [2.64, 2.64, 2.64, 2.64, 2.85, 2.85, 2.85, 2.85, 2.89, 2.9], "Ti": [3.19, 3.2, 3.2, 3.2]}, "next_atom_beyond_those_A": 4.17, "Voronoi_volume_A3": 15.5, "from_the_nearest_Ti_site_A": 0.0, "Bader_charge_e": 1.62}, "emptiest_Ti_site_before_it_was_emptied": {"neighbours_A": {"Si": [2.55, 2.55, 2.55, 2.55, 2.74, 2.74, 2.74, 2.74, 2.78, 2.78], "Ti": [3.19, 3.19, 3.19, 3.19]}, "next_atom_beyond_those_A": 4.18, "Voronoi_volume_A3": 14.0}, "nearest_atom_to_that_site_now_A": 2.4, "Mg_to_that_A": 8.52, "over_the_lowest_form_eV": {"r²SCAN": 0.0}}, {"form": "B", "Mg": {"neighbours_A": {"Si": [2.62, 2.63, 2.64, 2.64, 2.82, 2.85, 2.87, 2.88, 2.91, 2.92], "Ti": [3.16, 3.17, 3.19, 3.28]}, "next_atom_beyond_those_A": 4.13, "Voronoi_volume_A3": 15.5, "from_the_nearest_Ti_site_A": 0.06, "Bader_charge_e": 1.62}, "emptiest_Ti_site_before_it_was_emptied": {"neighbours_A": {"Si": [2.55, 2.55, 2.55, 2.55, 2.74, 2.74, 2.74, 2.74, 2.78, 2.78], "Ti": [3.19, 3.19, 3.19, 3.19]}, "next_atom_beyond_those_A": 4.18, "Voronoi_volume_A3": 14.0}, "nearest_atom_to_that_site_now_A": 2.3, "Mg_to_that_A": 4.59, "over_the_lowest_form_eV": {"r²SCAN": 0.0}}, {"form": "C", "Mg": {"neighbours_A": {"Si": [2.63, 2.64, 2.64, 2.67, 2.81, 2.85, 2.86, 2.87, 2.88, 2.89], "Ti": [3.16, 3.18, 3.2]}, "next_atom_beyond_those_A": 4.15, "Voronoi_volume_A3": 15.7, "from_the_nearest_Ti_site_A": 0.04, "Bader_charge_e": 1.62}, "emptiest_Ti_site_before_it_was_emptied": {"neighbours_A": {"Si": [2.55, 2.55, 2.55, 2.55, 2.74, 2.74, 2.74, 2.74, 2.78, 2.78], "Ti": [3.19, 3.19, 3.19, 3.19]}, "next_atom_beyond_those_A": 4.18, "Voronoi_volume_A3": 14.0}, "nearest_atom_to_that_site_now_A": 2.42, "Mg_to_that_A": 3.21, "over_the_lowest_form_eV": {"r²SCAN": 0.02}}, {"form": "D", "Mg": {"neighbours_A": {"Si": [2.62, 2.66, 2.67, 2.78, 2.81, 2.83, 2.84, 2.86, 2.91, 2.93], "Ti": [3.15, 3.16, 3.21, 3.27]}, "next_atom_beyond_those_A": 4.09, "Voronoi_volume_A3": 15.8, "from_the_nearest_Ti_site_A": 0.09, "Bader_charge_e": 1.62}, "emptiest_Ti_site_before_it_was_emptied": {"neighbours_A": {"Si": [2.55, 2.55, 2.55, 2.55, 2.74, 2.74, 2.74, 2.74, 2.78, 2.78], "Ti": [3.19, 3.19, 3.19, 3.19]}, "next_atom_beyond_those_A": 4.18, "Voronoi_volume_A3": 14.0}, "nearest_atom_to_that_site_now_A": 2.18, "Mg_to_that_A": 4.8, "over_the_lowest_form_eV": {"r²SCAN": 0.08}}], "main_hops": [{"hop": 1, "between_forms": ["D", "D"], "atoms_that_move_A": [["Mg", 4.72]], "Mg_at_the_top": {"neighbours_A": {"Si": [2.43, 2.54, 2.65, 2.73, 2.98, 2.99, 3.06], "Ti": [2.73, 2.92, 2.99]}, "next_atom_beyond_those_A": 3.3, "Voronoi_volume_A3": 18.3}, "top_over_its_two_ends_eV": {"r²SCAN": [3.39, 3.39]}, "top_over_the_lowest_form_eV": {"r²SCAN": 3.47}}, {"hop": 2, "between_forms": ["B", "D"], "atoms_that_move_A": [["Ti", 3.28]], "Ti_at_the_top": {"neighbours_A": {"Si": [2.38, 2.43, 2.45, 2.47]}, "next_atom_beyond_those_A": 3.0, "Voronoi_volume_A3": 17.8, "Bader_charge_e": 1.21}, "top_over_its_two_ends_eV": {"r²SCAN": [4.0, 3.92]}, "top_over_the_lowest_form_eV": {"r²SCAN": 4.0}}], "lowest_route_in_any_direction": {"hops_in_a_repeat": 8, "repeat_A": 4.88, "highest_hop": 2, "migration_barrier_eV": {"r²SCAN": 4.0, "PBEsol": 4.01, "RPBE": 3.72}}}], "at_the_boundary": [{"defect": "Mg in place of Ti, with one Ti vacancy", "searched": {"PET-MAD": {"starts": 59, "forms": 50, "paths": 295}, "r²SCAN": {"forms": 13, "paths": 12, "further_tops_looked_at": 13}}, "forms": [{"form": "A", "Mg": {"height_A": 0.0, "neighbours_A": {"Si": [2.76, 2.76, 2.77, 2.77, 2.8, 2.8, 2.81, 2.81, 2.87, 2.87], "Ti": [3.08, 3.24, 3.24]}, "next_atom_beyond_those_A": 4.04, "Voronoi_volume_A3": 16.9, "from_the_nearest_Ti_site_A": 0.23, "Bader_charge_e": 1.61}, "emptiest_Ti_site_before_it_was_emptied": {"height_A": 0.0, "neighbours_A": {"Si": [2.58, 2.58, 2.59, 2.59, 2.75, 2.75, 2.79, 2.79, 2.84, 2.84], "Ti": [3.22, 3.22, 3.24, 3.24]}, "next_atom_beyond_those_A": 4.2, "Voronoi_volume_A3": 15.1}, "nearest_atom_to_that_site_now_A": 2.51, "Mg_to_that_A": 3.45, "over_the_lowest_form_eV": {"r²SCAN": 0.0}}, {"form": "B", "Mg": {"height_A": 0.0, "neighbours_A": {"Si": [2.74, 2.74, 2.76, 2.76, 2.77, 2.77, 2.85, 2.85, 2.93, 2.93], "Ti": [3.06, 3.22, 3.22, 3.51]}, "next_atom_beyond_those_A": 3.97, "Voronoi_volume_A3": 16.7, "from_the_nearest_Ti_site_A": 0.27, "Bader_charge_e": 1.62}, "emptiest_Ti_site_before_it_was_emptied": {"height_A": 0.0, "neighbours_A": {"Si": [2.58, 2.58, 2.59, 2.59, 2.75, 2.75, 2.79, 2.79, 2.84, 2.84], "Ti": [3.22, 3.22, 3.24, 3.24]}, "next_atom_beyond_those_A": 4.2, "Voronoi_volume_A3": 15.1}, "nearest_atom_to_that_site_now_A": 2.42, "Mg_to_that_A": 4.35, "over_the_lowest_form_eV": {"r²SCAN": 0.24}}, {"form": "C", "Mg": {"height_A": 0.0, "neighbours_A": {"Si": [2.75, 2.75, 2.75, 2.75, 2.78, 2.78, 2.87, 2.87, 2.92, 2.92], "Ti": [3.14, 3.21, 3.21, 3.47]}, "next_atom_beyond_those_A": 4.02, "Voronoi_volume_A3": 16.8, "from_the_nearest_Ti_site_A": 0.22, "Bader_charge_e": 1.62}, "emptiest_Ti_site_before_it_was_emptied": {"height_A": 0.0, "neighbours_A": {"Si": [2.58, 2.58, 2.59, 2.59, 2.75, 2.75, 2.79, 2.79, 2.84, 2.84], "Ti": [3.22, 3.22, 3.24, 3.24]}, "next_atom_beyond_those_A": 4.2, "Voronoi_volume_A3": 15.1}, "nearest_atom_to_that_site_now_A": 2.5, "Mg_to_that_A": 4.73, "over_the_lowest_form_eV": {"r²SCAN": 0.29}}, {"form": "D", "Mg": {"height_A": 0.0, "neighbours_A": {"Si": [2.74, 2.74, 2.75, 2.75, 2.78, 2.78, 2.81, 2.81, 2.91, 2.92], "Ti": [3.07, 3.25, 3.25, 3.47]}, "next_atom_beyond_those_A": 4.03, "Voronoi_volume_A3": 16.5, "from_the_nearest_Ti_site_A": 0.24, "Bader_charge_e": 1.62}, "emptiest_Ti_site_before_it_was_emptied": {"height_A": 0.0, "neighbours_A": {"Si": [2.58, 2.58, 2.59, 2.59, 2.75, 2.75, 2.79, 2.79, 2.84, 2.84], "Ti": [3.22, 3.22, 3.24, 3.24]}, "next_atom_beyond_those_A": 4.2, "Voronoi_volume_A3": 15.1}, "nearest_atom_to_that_site_now_A": 2.49, "Mg_to_that_A": 4.71, "over_the_lowest_form_eV": {"r²SCAN": 0.35}}, {"form": "E", "Mg": {"height_A": 0.02, "neighbours_A": {"Si": [2.74, 2.75, 2.76, 2.76, 2.77, 2.78, 2.8, 2.87, 2.89, 2.89], "Ti": [3.1, 3.21, 3.24, 3.45]}, "next_atom_beyond_those_A": 4.02, "Voronoi_volume_A3": 16.6, "from_the_nearest_Ti_site_A": 0.22, "Bader_charge_e": 1.62}, "emptiest_Ti_site_before_it_was_emptied": {"height_A": 3.03, "neighbours_A": {"Si": [2.48, 2.54, 2.54, 2.57, 2.66, 2.72, 2.76, 2.76, 2.77, 2.79], "Ti": [3.18, 3.2, 3.2, 3.24]}, "next_atom_beyond_those_A": 4.16, "Voronoi_volume_A3": 13.9}, "nearest_atom_to_that_site_now_A": 2.3, "Mg_to_that_A": 4.61, "over_the_lowest_form_eV": {"r²SCAN": 0.48}}, {"form": "F", "Mg": {"height_A": 3.11, "neighbours_A": {"Si": [2.58, 2.61, 2.61, 2.65, 2.76, 2.78, 2.81, 2.84, 2.86, 2.91], "Ti": [3.09, 3.17, 3.25, 3.31]}, "next_atom_beyond_those_A": 4.09, "Voronoi_volume_A3": 15.0, "from_the_nearest_Ti_site_A": 0.11, "Bader_charge_e": 1.62}, "emptiest_Ti_site_before_it_was_emptied": {"height_A": 0.0, "neighbours_A": {"Si": [2.58, 2.58, 2.59, 2.59, 2.75, 2.75, 2.79, 2.79, 2.84, 2.84], "Ti": [3.22, 3.22, 3.24, 3.24]}, "next_atom_beyond_those_A": 4.2, "Voronoi_volume_A3": 15.1}, "nearest_atom_to_that_site_now_A": 2.5, "Mg_to_that_A": 4.87, "over_the_lowest_form_eV": {"r²SCAN": 1.01}}], "main_hops": [{"hop": 1, "between_forms": ["B", "D"], "atoms_that_move_A": [["Mg", 4.46]], "Mg_at_the_top": {"height_A": 0.25, "neighbours_A": {"Si": [2.48, 2.5, 2.52, 2.52, 2.65, 2.79], "Ti": [3.01]}, "next_atom_beyond_those_A": 3.16, "Voronoi_volume_A3": 18.8, "Bader_charge_e": 1.59}, "top_over_its_two_ends_eV": {"r²SCAN": [2.6, 2.49]}, "top_over_the_lowest_form_eV": {"r²SCAN": 2.84}}, {"hop": 2, "between_forms": ["B", "C"], "atoms_that_move_A": [["Ti", 3.34]], "Ti_at_the_top": {"height_A": 0.0, "neighbours_A": {"Si": [2.46, 2.46, 2.62, 2.62, 2.68, 2.68]}, "next_atom_beyond_those_A": 3.09, "Voronoi_volume_A3": 18.6, "Bader_charge_e": 1.25}, "top_over_its_two_ends_eV": {"r²SCAN": [2.69, 2.64]}, "top_over_the_lowest_form_eV": {"r²SCAN": 2.93}}, {"hop": 3, "between_forms": ["C", "D"], "atoms_that_move_A": [["Ti", 3.28]], "Ti_at_the_top": {"height_A": 0.0, "neighbours_A": {"Si": [2.44, 2.44, 2.64, 2.64, 2.66, 2.66]}, "next_atom_beyond_those_A": 3.14, "Voronoi_volume_A3": 19.0, "Bader_charge_e": 1.25}, "top_over_its_two_ends_eV": {"r²SCAN": [2.65, 2.59]}, "top_over_the_lowest_form_eV": {"r²SCAN": 2.94}}, {"hop": 4, "between_forms": ["E", "F"], "atoms_that_move_A": [["Mg", 4.71]], "Mg_at_the_top": {"height_A": 0.76, "neighbours_A": {"Si": [2.45, 2.48, 2.68, 2.72, 2.73, 2.98], "Ti": [2.7, 2.85, 3.19]}, "next_atom_beyond_those_A": 3.63, "Voronoi_volume_A3": 18.5, "Bader_charge_e": 1.55}, "top_over_its_two_ends_eV": {"r²SCAN": [3.2, 2.67]}, "top_over_the_lowest_form_eV": {"r²SCAN": 3.68}}, {"hop": 5, "between_forms": ["E", "B"], "atoms_that_move_A": [["Ti", 3.33]], "Ti_at_the_top": {"height_A": 0.69, "neighbours_A": {"Si": [2.51, 2.52, 2.56, 2.65, 2.76, 2.9, 3.01]}, "next_atom_beyond_those_A": 3.34, "Voronoi_volume_A3": 19.0, "Bader_charge_e": 1.28}, "top_over_its_two_ends_eV": {"r²SCAN": [3.65, 3.89]}, "top_over_the_lowest_form_eV": {"r²SCAN": 4.13}}, {"hop": 6, "between_forms": ["one that isn't listed", "one that isn't listed"], "atoms_that_move_A": [["Ti", 2.45], ["Si", 1.81]], "Ti_at_the_top": {"height_A": 0.9, "neighbours_A": {"Si": [2.35, 2.47, 2.5, 2.53]}, "next_atom_beyond_those_A": 2.9, "Voronoi_volume_A3": 18.2, "Bader_charge_e": 1.18}, "top_over_the_lowest_form_eV": {"r²SCAN": 4.14}}], "lowest_route_along_[100]": {"hops_in_a_repeat": 12, "repeat_A": {"[100]": 4.78, "[01-1]": 5.92}, "highest_hop": 6, "migration_barrier_eV": {"r²SCAN": 4.14, "PBEsol": 4.12, "RPBE": 3.82}}, "lowest_route_along_[01-1]": {"hops_in_a_repeat": 6, "repeat_A": {"[100]": 0.0, "[01-1]": 5.92}, "highest_hop": 3, "migration_barrier_eV": {"r²SCAN": 2.94, "PBEsol": 2.94, "RPBE": 2.74}}}], "result": {"in the perfect crystal": {"migration_barrier_eV": {"r²SCAN": 4.0, "PBEsol": 4.01, "RPBE": 3.72}}, "along [100]": {"migration_barrier_eV": {"r²SCAN": 4.14, "PBEsol": 4.12, "RPBE": 3.82}}, "along [01-1]": {"migration_barrier_eV": {"r²SCAN": 2.94, "PBEsol": 2.94, "RPBE": 2.74}}, "segregation_energy_eV_negative_if_bound": {"r²SCAN": -1.25, "PBEsol": -1.12, "RPBE": -1.1}, "easiest_top_over_the_lowest_state_in_the_perfect_crystal_eV": {"r²SCAN": 1.69, "PBEsol": 1.82, "RPBE": 1.64}, "easiest_direction_less_the_perfect_crystal_eV": {"r²SCAN": -1.06, "PBEsol": -1.07, "RPBE": -0.99}, "agreement": "The methods agree on the sign. In r²SCAN, PBEsol and RPBE the migration barrier is lower along the boundary. They span 0.08 eV, or 7% of the largest.", "with_the_segregation_energy_counted": {"about": "That difference plus the segregation energy is the change in the activation energy of the flux that this defect carries, while it's dilute and in equilibrium with the perfect crystal. A strongly bound one soon fills its sites, and then gains less. Another defect may carry more.", "easiest_direction_less_the_perfect_crystal_eV": {"r²SCAN": -2.31, "PBEsol": -2.19, "RPBE": -2.08}, "agreement": "The methods agree on the sign. In r²SCAN, PBEsol and RPBE that flux has a lower activation energy along the boundary. They span 0.23 eV, or 10% of the largest."}, "log10_rates": {"about": "The common logarithm of (kT/h) exp(−E/kT), per second, with that migration barrier as E. The prefactor is assumed, and entropies and correlation are left out, so it may be off by a few powers of ten. It's for a defect that is already there.", "at_100_C": {"easiest direction": {"r²SCAN": -26.8, "PBEsol": -26.8, "RPBE": -24.1, "spread": 2.7}, "perfect crystal": {"r²SCAN": -41.1, "PBEsol": -41.3, "RPBE": -37.4, "spread": 3.9}}, "at_400_C": {"easiest direction": {"r²SCAN": -8.9, "PBEsol": -8.9, "RPBE": -7.4, "spread": 1.5}, "perfect crystal": {"r²SCAN": -16.8, "PBEsol": -16.9, "RPBE": -14.7, "spread": 2.2}}}}, "structures": {"of": "Mg in place of Ti, with one Ti vacancy, at the boundary, relaxed in r²SCAN", "cell_A": [[9.5577, 5.9227, 0.0], [-9.5577, 5.9227, 0.0], [0.0, 0.0, 23.9105]], "boundary_at_z_A": 11.96, "symbols": "Si Si Si Si Si Si Si Si Si Si Si Si Si Si Si Si Si Si Si Si Si Si Si Si Si Si Si Si Si Si Si Si Ti Ti Ti Ti Ti Ti Ti Ti Si Si Si Si Si Si Si Si Si Si Si Si Si Si Si Si Si Si Si Si Si Si Si Si Si Si Si Si Si Si Si Si Si Si Si Si Si Si Si Si Si Si Si Si Si Si Si Si Si Si Si Si Si Si Si Si Si Si Si Si Si Si Si Si Si Si Si Si Si Si Si Si Si Si Si Si Si Si Si Si Si Si Si Si Si Si Si Si Si Si Si Si Si Si Si Si Ti Ti Ti Ti Ti Ti Ti Ti Ti Ti Ti Ti Ti Ti Ti Ti Ti Ti Ti Ti Ti Ti Ti Ti Ti Ti Ti Ti Ti Ti Ti Ti Ti Ti Ti Ti Ti Ti Ti Ti Ti Ti Ti Ti Ti Ti Ti Ti Ti Ti Ti Ti Ti Ti Mg", "lowest_form_A": [[-1.78, 11.53, 1.15], [-3.0, 8.57, 1.15], [-0.6, 9.53, 1.99], [-4.18, 6.57, 1.99], [-0.6, 9.53, 21.92], [-4.18, 6.57, 21.92], [-3.0, 8.57, 22.76], [-1.78, 11.53, 22.76], [3.0, 5.61, 1.15], [1.78, 2.65, 1.15], [4.18, 3.61, 1.99], [0.6, 0.65, 1.99], [4.18, 3.61, 21.92], [0.6, 0.65, 21.92], [1.78, 2.65, 22.76], [3.0, 5.61, 22.76], [3.0, 11.53, 1.15], [1.78, 8.57, 1.15], [4.18, 9.53, 1.99], [0.6, 6.57, 1.99], [4.18, 9.53, 21.92], [0.6, 6.57, 21.92], [1.78, 8.57, 22.76], [3.0, 11.53, 22.76], [7.78, 11.53, 1.15], [6.56, 8.57, 1.15], [8.95, 9.53, 1.99], [5.38, 6.57, 1.99], [8.95, 9.53, 21.92], [5.38, 6.57, 21.92], [6.56, 8.57, 22.76], [7.78, 11.53, 22.76], [-4.14, 10.6, 0.0], [-0.64, 7.63, 0.0], [0.64, 4.67, 0.0], [4.14, 1.71, 0.0], [0.64, 10.6, 0.0], [4.14, 7.63, 0.0], [5.42, 10.6, 0.0], [8.92, 7.63, 0.0], [-4.19, 8.43, 3.98], [-0.59, 11.39, 3.97], [-1.79, 9.44, 5.02], [-2.99, 6.48, 5.02], [-1.8, 11.3, 6.93], [-2.99, 8.31, 6.93], [-4.2, 6.37, 7.98], [-0.61, 9.36, 7.96], [-4.18, 8.24, 9.98], [-0.52, 11.19, 9.94], [-1.69, 9.24, 10.79], [-3.11, 6.2, 10.76], [-3.1, 6.2, 13.15], [-1.69, 9.24, 13.12], [-4.18, 8.25, 13.94], [-0.52, 11.2, 13.97], [-0.61, 9.36, 15.95], [-4.2, 6.37, 15.93], [-2.99, 8.31, 16.98], [-1.8, 11.3, 16.99], [-2.99, 6.48, 18.89], [-1.79, 9.44, 18.89], [-0.59, 11.39, 19.94], [-4.19, 8.43, 19.93], [0.59, 2.51, 3.97], [4.19, 5.47, 3.98], [2.99, 3.51, 5.02], [1.79, 0.56, 5.01], [2.99, 5.35, 6.92], [1.79, 2.4, 6.92], [0.58, 0.46, 7.95], [4.18, 3.4, 7.97], [0.6, 2.29, 9.94], [4.18, 5.25, 9.96], [2.97, 3.25, 10.8], [1.67, 0.26, 10.8], [1.67, 0.26, 13.11], [2.97, 3.25, 13.11], [0.6, 2.29, 13.97], [4.17, 5.25, 13.95], [4.18, 3.4, 15.94], [0.58, 0.46, 15.96], [1.79, 2.4, 16.99], [2.99, 5.35, 16.99], [1.79, 0.56, 18.9], [2.99, 3.51, 18.89], [4.19, 5.46, 19.93], [0.59, 2.51, 19.94], [0.59, 8.43, 3.98], [4.19, 11.39, 3.98], [2.99, 9.44, 5.01], [1.79, 6.47, 5.01], [2.99, 11.29, 6.91], [1.78, 8.32, 6.91], [0.59, 6.37, 7.98], [4.18, 9.33, 7.98], [0.59, 8.2, 9.79], [4.14, 11.19, 9.96], [3.0, 9.2, 10.79], [1.84, 6.16, 10.8], [1.83, 6.16, 13.11], [3.0, 9.2, 13.12], [0.58, 8.2, 14.12], [4.14, 11.19, 13.95], [4.18, 9.33, 15.94], [0.59, 6.37, 15.93], [1.78, 8.32, 17.0], [2.99, 11.29, 17.0], [1.79, 6.48, 18.9], [2.99, 9.44, 18.9], [4.19, 11.39, 19.93], [0.59, 8.43, 19.93], [5.36, 8.43, 3.98], [8.96, 11.39, 3.97], [7.77, 9.44, 5.01], [6.56, 6.48, 5.01], [7.77, 11.28, 6.92], [6.56, 8.32, 6.92], [5.36, 6.38, 7.98], [8.96, 9.32, 7.95], [5.36, 8.22, 9.96], [8.96, 11.08, 9.86], [7.74, 9.17, 10.8], [6.58, 6.22, 10.8], [6.58, 6.22, 13.11], [7.75, 9.17, 13.11], [5.36, 8.22, 13.95], [8.95, 11.08, 14.06], [8.96, 9.32, 15.96], [5.36, 6.38, 15.93], [6.56, 8.32, 16.99], [7.77, 11.28, 16.99], [6.56, 6.48, 18.9], [7.77, 9.44, 18.9], [8.96, 11.39, 19.94], [5.36, 8.43, 19.93], [-1.78, 7.5, 3.02], [-3.0, 10.46, 3.03], [-0.6, 7.39, 5.97], [-4.18, 10.36, 5.98], [-2.99, 10.27, 8.94], [-1.78, 7.29, 8.93], [-4.14, 10.12, 11.96], [-2.99, 10.27, 14.97], [-1.78, 7.29, 14.98], [-4.18, 10.36, 17.93], [-0.6, 7.39, 17.94], [-1.78, 7.5, 20.88], [-3.0, 10.46, 20.88], [3.0, 1.58, 3.02], [1.78, 4.53, 3.03], [4.19, 1.48, 5.98], [0.6, 4.44, 5.96], [1.78, 4.33, 8.91], [2.98, 1.38, 8.93], [4.12, 1.23, 11.96], [0.63, 4.15, 11.96], [1.78, 4.33, 15.0], [2.98, 1.38, 14.98], [0.6, 4.44, 17.95], [4.18, 1.48, 17.93], [3.0, 1.58, 20.89], [1.78, 4.53, 20.89], [3.0, 7.5, 3.03], [1.78, 10.46, 3.02], [4.18, 7.4, 5.98], [0.6, 10.37, 5.97], [1.78, 10.26, 8.88], [2.98, 7.3, 8.93], [4.11, 7.17, 11.96], [1.78, 10.26, 15.04], [2.98, 7.3, 14.98], [0.6, 10.37, 17.94], [4.17, 7.4, 17.94], [3.0, 7.5, 20.88], [1.78, 10.46, 20.89], [7.78, 7.5, 3.03], [6.56, 10.46, 3.02], [8.96, 7.4, 5.96], [5.37, 10.36, 5.98], [6.55, 10.25, 8.91], [7.77, 7.3, 8.91], [8.94, 7.2, 11.96], [5.4, 10.13, 11.96], [6.55, 10.24, 15.0], [7.77, 7.3, 15.0], [5.37, 10.36, 17.93], [8.96, 7.4, 17.95], [7.78, 7.5, 20.88], [6.55, 10.46, 20.89], [-0.67, 6.94, 11.96]], "top_of_the_easiest_route_A": [[-1.78, 11.53, 1.15], [-3.0, 8.57, 1.15], [-0.6, 9.53, 1.99], [-4.18, 6.57, 1.99], [-0.6, 9.53, 21.92], [-4.18, 6.57, 21.92], [-3.0, 8.57, 22.76], [-1.78, 11.53, 22.76], [3.0, 5.61, 1.15], [1.78, 2.65, 1.15], [4.18, 3.61, 1.99], [0.6, 0.65, 1.99], [4.18, 3.61, 21.92], [0.6, 0.65, 21.92], [1.78, 2.65, 22.76], [3.0, 5.61, 22.76], [3.0, 11.53, 1.15], [1.78, 8.57, 1.15], [4.18, 9.53, 1.99], [0.6, 6.57, 1.99], [4.18, 9.53, 21.92], [0.6, 6.57, 21.92], [1.78, 8.57, 22.76], [3.0, 11.53, 22.76], [7.78, 11.53, 1.15], [6.56, 8.57, 1.15], [8.95, 9.53, 1.99], [5.38, 6.57, 1.99], [8.95, 9.53, 21.92], [5.38, 6.57, 21.92], [6.56, 8.57, 22.76], [7.78, 11.53, 22.76], [-4.14, 10.6, 0.0], [-0.64, 7.63, 0.0], [0.64, 4.67, 0.0], [4.14, 1.71, 0.0], [0.64, 10.6, 0.0], [4.14, 7.63, 0.0], [5.42, 10.6, 0.0], [8.92, 7.63, 0.0], [-4.19, 8.43, 3.97], [-0.59, 11.39, 3.97], [-1.78, 9.44, 5.01], [-2.99, 6.47, 5.0], [-1.79, 11.28, 6.9], [-2.99, 8.31, 6.9], [-4.18, 6.3, 7.92], [-0.6, 9.35, 7.97], [-4.22, 8.15, 9.52], [-0.6, 11.21, 9.93], [-1.74, 9.24, 10.79], [-3.07, 6.09, 10.77], [-3.07, 6.09, 13.14], [-1.74, 9.24, 13.12], [-4.22, 8.15, 14.39], [-0.6, 11.21, 13.98], [-0.6, 9.34, 15.94], [-4.18, 6.3, 15.99], [-2.99, 8.32, 17.02], [-1.79, 11.28, 17.02], [-2.99, 6.47, 18.9], [-1.78, 9.44, 18.9], [-0.59, 11.39, 19.94], [-4.19, 8.43, 19.94], [0.59, 2.5, 3.97], [4.19, 5.47, 3.96], [3.0, 3.52, 5.01], [1.79, 0.55, 5.0], [2.96, 5.39, 6.91], [1.79, 2.39, 6.9], [0.59, 0.45, 7.95], [4.12, 3.48, 7.91], [0.62, 2.3, 9.97], [4.24, 5.26, 9.94], [3.05, 3.26, 10.8], [1.75, 0.28, 10.78], [1.75, 0.28, 13.14], [3.05, 3.26, 13.12], [0.62, 2.3, 13.94], [4.24, 5.26, 13.97], [4.12, 3.48, 16.0], [0.59, 0.44, 15.96], [1.79, 2.39, 17.0], [2.96, 5.39, 17.01], [1.78, 0.55, 18.91], [2.99, 3.52, 18.9], [4.19, 5.47, 19.95], [0.59, 2.5, 19.94], [0.58, 8.43, 3.97], [4.19, 11.38, 3.96], [2.99, 9.44, 5.0], [1.77, 6.48, 5.0], [2.98, 11.27, 6.9], [1.78, 8.32, 6.91], [0.59, 6.38, 7.99], [4.19, 9.33, 7.96], [0.59, 8.23, 9.9], [4.18, 11.12, 9.88], [2.98, 9.18, 10.81], [1.89, 6.15, 10.8], [1.88, 6.15, 13.12], [2.98, 9.18, 13.1], [0.59, 8.23, 14.01], [4.18, 11.12, 14.03], [4.19, 9.33, 15.95], [0.59, 6.38, 15.92], [1.78, 8.32, 17.0], [2.98, 11.27, 17.01], [1.77, 6.48, 18.91], [2.99, 9.44, 18.91], [4.19, 11.39, 19.95], [0.58, 8.43, 19.94], [5.37, 8.43, 3.96], [8.97, 11.39, 3.97], [7.77, 9.43, 5.0], [6.57, 6.48, 5.0], [7.78, 11.26, 6.91], [6.56, 8.31, 6.91], [5.36, 6.38, 7.95], [8.97, 9.31, 7.96], [5.39, 8.19, 9.93], [8.97, 11.07, 9.87], [7.75, 9.14, 10.81], [6.46, 6.15, 10.8], [6.46, 6.14, 13.11], [7.75, 9.14, 13.1], [5.39, 8.19, 13.98], [8.97, 11.07, 14.04], [8.97, 9.31, 15.95], [5.36, 6.38, 15.96], [6.57, 8.31, 17.0], [7.78, 11.26, 17.0], [6.57, 6.48, 18.91], [7.77, 9.43, 18.91], [8.97, 11.39, 19.94], [5.37, 8.43, 19.95], [-1.78, 7.5, 3.02], [-3.0, 10.46, 3.02], [-0.6, 7.4, 5.98], [-4.17, 10.37, 5.96], [-3.0, 10.26, 8.87], [-1.8, 7.28, 8.93], [-4.4, 8.04, 11.96], [-3.0, 10.26, 15.04], [-1.8, 7.28, 14.98], [-4.18, 10.37, 17.95], [-0.61, 7.39, 17.93], [-1.78, 7.5, 20.89], [-3.0, 10.46, 20.89], [3.0, 1.57, 3.02], [1.78, 4.53, 3.02], [4.18, 1.47, 5.95], [0.6, 4.43, 5.96], [1.8, 4.33, 8.91], [3.0, 1.36, 8.89], [0.69, 4.14, 11.96], [1.8, 4.33, 15.0], [3.0, 1.36, 15.02], [0.6, 4.43, 17.95], [4.18, 1.47, 17.96], [3.0, 1.57, 20.89], [1.78, 4.53, 20.89], [3.0, 7.5, 3.02], [1.78, 10.46, 3.02], [4.18, 7.4, 5.95], [0.6, 10.36, 5.96], [1.78, 10.26, 8.9], [2.99, 7.31, 8.91], [4.16, 7.19, 11.96], [0.61, 10.13, 11.96], [1.78, 10.25, 15.01], [2.99, 7.31, 15.0], [0.6, 10.36, 17.95], [4.18, 7.4, 17.96], [3.0, 7.5, 20.89], [1.78, 10.46, 20.89], [7.78, 7.5, 3.02], [6.56, 10.46, 3.02], [8.96, 7.4, 5.96], [5.38, 10.35, 5.95], [6.57, 10.22, 8.89], [7.76, 7.29, 8.92], [8.93, 7.14, 11.96], [5.42, 10.04, 11.96], [6.57, 10.22, 15.02], [7.76, 7.29, 14.99], [5.38, 10.35, 17.96], [8.96, 7.4, 17.95], [7.78, 7.5, 20.89], [6.56, 10.46, 20.89], [-0.65, 6.95, 11.96]]}, "run_times": ["search for forms and paths on the learned potential PET-MAD (191 atoms): 5,692 s on 16 vCPUs (AMD EPYC).", "r²SCAN relaxations of forms, paths and saddles in the DFT code, 9 runs (191 atoms): 20 to 190 s each on one H100.", "force constants on the learned potential PET-MAD, from which DFT's optimiser starts, 7 runs (191 atoms): 57 to 361 s each on 8 vCPUs (AMD EPYC, Intel Xeon).", "search for forms and paths on the learned potential PET-MAD, 13 runs (95 to 191 atoms): 2 to 1,860 s each on 8 vCPUs (AMD EPYC, Intel Xeon).", "r²SCAN single point, with a search for lower electronic states, in the DFT code, 12 runs (191 atoms): 31 to 45 s each on one H100.", "PBEsol stresses of the perfect crystal, for its lattice, in the DFT code (6 atoms): 76 s on 16 vCPUs (AMD EPYC).", "PBEsol single point, with a search for lower electronic states, in the DFT code, 5 runs (191 atoms): 21 to 29 s each on one H100.", "RPBE stresses of the perfect crystal, for its lattice, in the DFT code (6 atoms): 59 s on 16 vCPUs (AMD EPYC).", "RPBE single point, with a search for lower electronic states, in the DFT code, 5 runs (191 atoms): 21 to 29 s each on one H100.", "r²SCAN single point, with a search for lower electronic states, in the DFT code (192 atoms): 27 s on one H200.", "PBEsol single point, with a search for lower electronic states, in the DFT code (192 atoms): 19 s on one H200.", "RPBE single point, with a search for lower electronic states, in the DFT code (192 atoms): 24 s on one H200.", "r²SCAN relaxations of forms, paths and saddles in the DFT code, 12 runs (95 atoms): 81 to 1,117 s each on 8 vCPUs (AMD EPYC 9755).", "r²SCAN single point, with a search for lower electronic states, in the DFT code, 7 runs (95 to 96 atoms): 278 to 431 s each on 8 vCPUs (AMD EPYC, AMD EPYC 9755).", "PBEsol single point, with a search for lower electronic states, in the DFT code, 4 runs (95 to 96 atoms): 115 to 194 s each on 8 vCPUs (AMD EPYC, AMD EPYC 9755).", "RPBE single point, with a search for lower electronic states, in the DFT code, 4 runs (95 to 96 atoms): 99 to 186 s each on 8 vCPUs (AMD EPYC, AMD EPYC 9755)."]}